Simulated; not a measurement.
{"title": "H dissolved in Mo, between its sites and at its vacancies", "series": ["H in elemental metals, at vacancies", "H in elemental metals, between the sites", "Light impurities in Mo, at vacancies", "Light impurities in Mo, between the sites"], "method": "Plane-wave PAW DFT in VASP 6.6.1, in a neutral periodic cell of the ideal crystal, of fixed size, with no spin–orbit coupling. The supercells have no spin, though PBEsol tested the guest's main structures for a moment. The learned potentials PET-OMat-S 1.0 and PET-MAD-S 1.6 proposed structures and shaped the optimiser's steps, and give none of the values. r²SCAN relaxed them with quicker settings: a coarse 2×2×2 k-mesh, a smearing of 0.2 eV, a cutoff of 400 eV, and softer PAW datasets, some with fewer semicore shells. Those also gave the guest's force constants, by central differences with the host held still. Its final energies are single points at 500 eV, with the recommended or harder datasets, on a 5×5×5 mesh in the coarse mesh's density (Harris's energy), extrapolated from a smearing of 0.1 eV to none. For those each structure was given any symmetry that it had within 0.1 Å, and stretched to those datasets' lattice, which was relaxed at 800 eV. r²SCAN+rVV10, PBEsol and RPBE gave single points at those structures on the coarse mesh, stretched to each one's own lattice (for r²SCAN+rVV10 only to first order, by the pressure), and take r²SCAN's correction for the mesh and its force constants. Each relaxed its own gases and elements.", "search": "Each potential relaxed the guest from starts all over the crystal and within 2.8 Å of each vacancy, and shook the lowest forms. r²SCAN screened the unlike low ones by single points, and relaxed the likeliest. A lower form can be missed, and the guest meets no other defect or guest. Twenty random cases were searched again, harder and from another seed but with the same potentials. They gave no lower interstitial, and one trap that was 0.04 eV lower. ", "definitions": "A solution energy is that of putting one guest atom in the crystal, in the lowest form found, and is positive where that costs energy. It's static unless it has the zero-point energies, of the guest and the gas alone. At a vacancy the guest may take the empty site or lie beside it, and the removed atom joins the host. A binding energy is that gained when an interstitial guest meets a vacancy that is already there. A solubility is the guests per host atom in equilibrium with 1 bar of each named gas, for an ideal gas and guests that don't meet. Above about −2 it only says how far the guest's activity must fall for the solution to be dilute, and any compound that the guest forms with the host would cap it. Values at a temperature count the guest's own harmonic vibrations and its equivalent places, but not the host's vibrations, expansion, melting or changes of phase, which can be worth a decade or two. A relaxation volume is the defect's swelling of the crystal at a fixed shape: the rise in the cell's pressure times its volume, over the bulk modulus for an even scaling of the perfect crystal. A free crystal's can differ much where the crystal is anisotropic or its atoms shift under pressure, and a small one even in sign. The strain energy is roughly what the even swelling would release, and hasn't been taken off.", "known_errors": "The main method was set against measurements of hydrogen in metals: 12 heats of solution were off by 24% on average (0.11 eV, at worst 0.29, and 4 too high), and their changes between hosts by 29%, with the right sign in 52 of the 53 large ones; 4 solubilities were off by 0.6 decades on average (at worst 0.8, and 1 too high); 6 vacancies' binding or dissociation energies were off by 10% on average (0.07 eV, at worst 0.13, and 4 too high), and their changes between hosts by 17%, with the right sign in 13 of the 13 large ones. That met our marks for the heats of solution, solubilities and vacancies' binding or dissociation energies. Any other quantity here is unchecked. In tests, a still finer mesh moved solution and binding energies by up to 0.07 eV (6%) in eight cases, harder datasets at 600 eV by up to 0.04 eV (1%) in six, and a self-consistent density moved five solution energies by up to 0.03 eV (1%). Seventeen metals' vacancies were within 3% of a second program's. The fine mesh's own correction can be 0.6 eV (20 to 60%), so the other methods, which borrow it, aren't wholly independent. The cell's size wasn't tested. Relaxation volumes come from the coarse mesh, and were up to 12% off for five interstitials, and probably about 20% for copper's vacancy, though one doubtful test gave 50%.", "host": {"name": "Mo", "structure": "body-centred cubic", "space_group": "Im-3m (229)", "r²SCAN lattice constants, Å": [3.156, 3.156, 3.156], "r²SCAN bulk modulus, under a uniform stretch with no relaxation, GPa": 270, "supercell": "108 sites, about 13 Å or more from their images"}, "forms": {"as an interstitial": {"solution energy, eV": {"from H₂ gas": {"static": {"r²SCAN": 0.61, "r²SCAN+rVV10": 0.59, "PBEsol": 0.47, "RPBE": 0.73}, "with zero-point energies": {"r²SCAN": 0.73, "r²SCAN+rVV10": 0.7, "PBEsol": 0.59, "RPBE": 0.85}}}, "agreement": "r²SCAN, r²SCAN+rVV10, PBEsol and RPBE put the static solution energy from H₂ gas from 0.47 to 0.73 eV, a spread of 43% of r²SCAN's value.", "log₁₀ of the solubility in this form": {"under H₂": {"100 °C": {"r²SCAN": -11.8, "r²SCAN+rVV10": -11.5, "PBEsol": -10.0, "RPBE": -13.4}, "400 °C": {"r²SCAN": -7.8, "r²SCAN+rVV10": -7.7, "PBEsol": -6.8, "RPBE": -8.7}, "800 °C": {"r²SCAN": -6.0, "r²SCAN+rVV10": -5.9, "PBEsol": -5.4, "RPBE": -6.6}}}, "r²SCAN's lowest form": {"form": "The guest lies 1.76 Å from the nearest site, which is one of Mo.", "guest's nearest atoms' distances, Å": {"Mo": [1.84, 1.84, 1.84, 1.84]}, "guest's Bader charge, e": -0.53, "guest's Bader volume, Å³": 3.4, "quanta of the guest's vibrations, meV": [133, 186, 186], "relaxation volume, Å³": 2.8, "strain energy of the fixed cell, eV": 0.0, "atoms around the guest (x y z from it, Å)": "Mo 0.00 -1.64 -0.82; Mo -1.64 0.00 0.82; Mo 0.00 1.64 -0.82; Mo 1.64 0.00 0.82; Mo 0.00 1.59 2.38; Mo 0.00 -1.59 2.38; Mo 1.59 0.00 -2.38; Mo -1.59 0.00 -2.38"}}, "at a vacancy": {"lone vacancy's formation energy, eV": {"r²SCAN": 3.09, "r²SCAN+rVV10": 3.22, "PBEsol": 2.96, "RPBE": 2.77}, "solution energy, with the making of the vacancy, eV": {"from H₂ gas": {"static": {"r²SCAN": 2.66, "r²SCAN+rVV10": 2.74, "PBEsol": 2.39, "RPBE": 2.54}, "with zero-point energies": {"r²SCAN": 2.65, "r²SCAN+rVV10": 2.73, "PBEsol": 2.39, "RPBE": 2.53}}}, "binding energy, eV": {"static": {"r²SCAN": 1.04, "r²SCAN+rVV10": 1.07, "PBEsol": 1.04, "RPBE": 0.96}, "with zero-point energies": {"r²SCAN": 1.17, "r²SCAN+rVV10": 1.2, "PBEsol": 1.17, "RPBE": 1.09}}, "agreement": "r²SCAN, r²SCAN+rVV10, PBEsol and RPBE put the static binding energy from 0.96 to 1.07 eV, a spread of 11% of r²SCAN's value.", "log₁₀ of the vacancies per host atom that would trap half of the guests": {"100 °C": {"r²SCAN": -16.1, "r²SCAN+rVV10": -16.5, "PBEsol": -16.1, "RPBE": -15.0}, "400 °C": {"r²SCAN": -9.3, "r²SCAN+rVV10": -9.6, "PBEsol": -9.3, "RPBE": -8.7}, "800 °C": {"r²SCAN": -6.3, "r²SCAN+rVV10": -6.4, "PBEsol": -6.3, "RPBE": -5.9}}, "log₁₀ of the solubility in this form, with vacancies in equilibrium": {"under H₂": {"100 °C": {"r²SCAN": -37.4, "r²SCAN+rVV10": -38.5, "PBEsol": -33.9, "RPBE": -35.9}, "400 °C": {"r²SCAN": -21.6, "r²SCAN+rVV10": -22.2, "PBEsol": -19.7, "RPBE": -20.8}, "800 °C": {"r²SCAN": -14.2, "r²SCAN+rVV10": -14.6, "PBEsol": -13.0, "RPBE": -13.7}}}, "in r²SCAN": {"form": "The guest lies 1.26 Å from the nearest site, which is one of Mo. Site with no atom of its own within 0.7 Å: Mo (1.3 Å from the guest).", "guest's nearest atoms' distances, Å": {"Mo": [1.88, 2.25, 2.25, 2.25, 2.25]}, "guest's Bader charge, e": -0.4, "guest's Bader volume, Å³": 5.2, "quanta of the guest's vibrations, meV": [37, 37, 170], "relaxation volume, Å³": -5.0, "strain energy of the fixed cell, eV": 0.01, "atoms around the guest (x y z from it, Å)": "Mo 0.00 1.88 0.00; Mo -1.57 0.30 1.57; Mo 1.57 0.30 -1.57; Mo 1.57 0.30 1.57; Mo -1.57 0.30 -1.57; Mo 0.00 -1.27 3.12; Mo -3.12 -1.27 0.00; Mo 3.12 -1.27 0.00; Mo 0.00 -1.27 -3.12"}}}, "run_times": ["a perfect crystal, relaxed in r²SCAN in VASP, 3 runs (1 atoms): 62 to 124 s each on 32 vCPUs (AMD EPYC).", "a perfect crystal, relaxed in PBEsol in VASP, 2 runs (1 atoms): 40 to 48 s each on 32 vCPUs (AMD EPYC).", "a perfect crystal, relaxed in RPBE in VASP, 2 runs (1 atoms): 36 to 49 s each on 32 vCPUs (AMD EPYC).", "a perfect crystal, relaxed in r²SCAN+rVV10 in VASP, 2 runs (1 atoms): 50 to 160 s each on 32 vCPUs (AMD EPYC).", "a reference gas, relaxed in r²SCAN in VASP, with its vibrations (2 atoms): 197 s on 16 vCPUs (AMD EPYC).", "a reference gas, relaxed in PBEsol in VASP, with its vibrations (2 atoms): 195 s on 16 vCPUs (AMD EPYC).", "a reference gas, relaxed in RPBE in VASP, with its vibrations (2 atoms): 90 s on 16 vCPUs (AMD EPYC).", "a reference gas, relaxed in r²SCAN+rVV10 in VASP, with its vibrations (2 atoms): 550 s on 16 vCPUs (AMD EPYC).", "single points in r²SCAN and r²SCAN+rVV10 in VASP, with Bader charges by critic2, and r²SCAN's levels on the fine mesh, 5 runs (107 to 109 atoms): 5,588 to 9,877 s each on 32 vCPUs (AMD EPYC).", "a PBEsol single point in VASP, on the coarse mesh, 5 runs (107 to 109 atoms): 1,063 to 1,900 s each on 16 vCPUs (AMD EPYC, Intel Xeon).", "a RPBE single point in VASP, on the coarse mesh, 5 runs (107 to 109 atoms): 1,031 to 2,016 s each on 16 vCPUs (AMD EPYC, Intel Xeon).", "a search for forms and paths with the learned potential PET-OMat-S 1.0, which only proposes structures (109 atoms): 655 s on 8 vCPUs (AMD EPYC).", "a search for forms and paths with the learned potential PET-MAD-S 1.6, which only proposes structures (109 atoms): 977 s on 8 vCPUs (AMD EPYC).", "the choice of the next runs, with any further paths from the learned potential PET-OMat-S 1.0, 3 runs: 2 s each on 4 vCPUs (AMD EPYC, Intel Xeon).", "a r²SCAN single point in VASP, to screen a proposed structure, 7 runs (107 to 109 atoms): 849 to 2,163 s each on 16 vCPUs (AMD EPYC, Intel Xeon).", "a r²SCAN relaxation in VASP, with the guest's force constants, 2 runs (108 to 109 atoms): 2,471 to 3,475 s each on 32 vCPUs (AMD EPYC, Intel Xeon).", "a r²SCAN search for a saddle in VASP, with the guest's force constants and a descent to its ends (109 atoms): 4,227 s on 32 vCPUs (AMD EPYC).", "PBEsol single points in VASP, with and without spin, 3 runs (108 to 109 atoms): 3,200 to 4,235 s each on 16 vCPUs (AMD EPYC).", "a search for single sites' forms with the learned potential PET-MAD-S 1.6, which only proposes structures (107 atoms): 190 s on 4 vCPUs (AMD EPYC).", "a search for single sites' forms with the learned potential PET-OMat-S 1.0, which only proposes structures (107 atoms): 145 s on 4 vCPUs (AMD EPYC).", "a r²SCAN relaxation in VASP (107 atoms): 2,595 s on 32 vCPUs (AMD EPYC).", "a search for the guest's forms at a vacancy with the learned potential PET-OMat-S 1.0, which only proposes structures (108 atoms): 93 s on 8 vCPUs (Intel Xeon).", "a search for the guest's forms at a vacancy with the learned potential PET-MAD-S 1.6, which only proposes structures (108 atoms): 126 s on 8 vCPUs (Intel Xeon)."]}